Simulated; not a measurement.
{"material": "P6/mmm NdGa₂(0001) on F-43m BP(111)B", "family": "metals on semiconductors and insulators", "design": {"substrate": "BP", "film": "NdGa2", "fit": 1}, "method": "One abrupt interface between two stoichiometric slabs in vacuum, at 0 K, with the film strained to the substrate. Indices are on the axes of each space group's standard setting. Each crystal was relaxed beforehand in r²SCAN+rVV10 in VASP. The learned potential PET-MAD ranked its faces and endings, and with D3 chose the arrangement, and but for magnetic metals and some other magnets set the film's thinning and inner displacements and each slab's far face, which DFT holds as they are. r²SCAN+rVV10 in our DFT code (PAW, 480 eV, dipole correction) relaxed up to 6 Å on each side of the interface, and the same atoms of each slab alone, for up to three pairs of endings. The values are those of the pair whose joined cell has the lowest energy in that DFT, once their unlike far faces are allowed for. The joined cells have the same atoms, and what one far face costs more than another is taken from single points of the same method, on slabs as wide as one repeat of the ending, which have those far faces, as the potential relaxed them, under the same top. A pair whose interface has other shares of the elements can't be compared in that way. It is placed by its work of separation less the cost of its two cuts, which is the potential's with the bare slabs' gain in DFT taken off, against a pair that differs from it in nothing else, and where two do, against the one that puts it further forward. Band edges are those of the unstrained bulk crystals in HSE06, plus any spin–orbit shift, lined up by the atoms' potentials in each slab's middle, and followed to the interface along any field there.", "check_against_measurements": {"summary": "The barriers were compared with published measurements on 249 pairs, whatever face was measured and with a pair's two barriers related by its measured gap, and were 0.45 eV off for electrons and 0.53 for holes (root mean square), with the largest misses on wide gaps. Their differences between two substrates under one metal beat predicting none, though for electrons only narrowly without the gaps of over 5 eV, but those between two metals on one substrate didn't: they were 0.44 eV off against 0.38, though 70% of those measured at 0.2 eV or more had the right sign. The works were compared with those of 62 pairs, mostly from liquid drops on ceramics or glass and then raised by 28% (the median by which the solid metals' calculated surface energies exceed their liquids' measured surface tensions), and were 0.76 J/m² too high on average, most of all on nitrides, SiC and diamond, and their differences were worse than predicting none (1.04 against 0.54 J/m²). The dipole is unchecked. Where two metals' barriers were calculated to differ by 0.65 eV or more, the measured difference was typically a third of that, so a ranking of metals is the calculation's, and may not hold in real contacts. The 25 electron barriers that were calculated at 0.6 eV or less, with 1.5 eV or more for holes, were 0.5 eV too low on average. About a fifth of the library was added after this comparison: most of its magnets, ordered alloys and semimetals, every crystal of over 24 atoms, and those with Pr, Nd or a noble gas. Eleven electron barriers with those metals, seven of them Cr's, were then 0.77 eV off, or 0.43 without Cr on BN, which was 2.2 eV too low. Three more were stopped unfinished.", "properties": {"electron barrier": {"bar": "missed, with an error in a change of substrate of 0.63 eV, against a bar of 0.40 and 1.31 for predicting no change", "least_change_taken_as_resolved": "0.65 eV"}, "hole barrier": {"bar": "missed, with an error in a change of substrate of 0.80 eV, against a bar of 0.40 and 1.71 for predicting no change", "least_change_taken_as_resolved": "0.8 eV"}}, "failed": {"a barrier's change between two metals on one substrate": "an error of 0.44 eV, against a bar of 0.40 and 0.38 for predicting no change", "work of separation": "an error in a change of 1.04 J/m², against a bar of 0.45 and 0.54 for predicting no change"}}, "known_limit": "Against measurements of liquid metals on crystals with a gap, this method's works of separation did worse than predicting no change. They are those of ideal, clean faces, and can be many times the measured ones, above all on diamond, SiC and nitrides. Our DFT code often warns that a k-mesh, which is shifted off Γ, lacks the crystal's symmetry. For 107 bulk crystals with that warning, the HSE06 gaps were within 0.1 eV of VASP's. Its effect on the slabs is untested.", "warnings": ["The 4f electrons of Nd are held in the core, as for a trivalent atom, by pslibrary's PAW files with an added f projector that was set by agreement with VASP.", "Nothing tests how far the two crystals would react in time, or whether this interface could be grown. Other faces, endings or oxygen contents can give very different values."], "caution": "Some of these results are doubtful; see the notes after them.", "substrate": {"formula": "BP", "space_group": "F-43m", "lattice_lengths_A": [4.527, 4.527, 4.527], "face": "(111)B", "cells_in_the_ending": 4, "outer_planes_before_relaxing": "B, P₄ at 2.0 Å, B₄ at 2.6 Å", "on_the_relaxed_bare_face": "each element's outermost atom lies at a depth of 0.0 Å for B and 0.6 Å for P", "hse06_gap_eV": 1.95, "r2scan_rvv10_gap_without_spin_orbit_coupling_eV": 1.38, "spin_orbit_coupling_included": false, "bare_ionisation_energy_eV": 5.72, "bare_electron_affinity_eV": 3.77}, "film": {"formula": "NdGa2", "space_group": "P6/mmm", "lattice_lengths_A": [4.232, 4.232, 4.293], "face": "(0001)", "cells_in_the_ending": 1, "outer_planes_before_relaxing": "Nd, Ga₂ at 2.1 Å", "on_the_relaxed_bare_face": "each element's outermost atom lies at a depth of 0.0 Å for Nd and 1.9 Å for Ga", "note": "The lattice lengths are the unstrained crystal's, and the bare levels the strained film's.", "bare_work_function_eV": 3.6}, "fit": "7 cells of NdGa₂(0001) on 12 of BP(111)B, with [1-540] along [1-21], in 106.5 Å² and 279 atoms; the film is strained by −1.0% and −1.0% in the plane and +1.4% along its normal", "values": {"electron_barrier_eV": 1.18, "hole_barrier_eV": 0.77, "work_of_separation_J_per_m2": 2.73, "shortest_distance_across_A": 2.19, "interface_dipole_eV": -1.35}, "standard_errors": {}, "definitions": {"electron_barrier_eV": "The substrate's conduction edge less the Fermi level.", "hole_barrier_eV": "The Fermi level less the substrate's valence edge.", "work_of_separation_J_per_m2": "The energy to part the interface into two relaxed slabs, with the film still strained.", "shortest_distance_across_A": "The shortest distance between an atom of the substrate and one of the film.", "interface_dipole_eV": "How far joining raises the film's levels against the substrate's, from where a common vacuum level puts them."}, "search": ["the learned potential PET-MAD, with D3's dispersion, relaxed 32 placings of 4 pairs of endings, and has a work of separation of 2.68 J/m² for this one", "BP(111)B is made neutral by a partly filled outer plane, and ends, before relaxing and in 4 cells of its face, in B, P₄ at 2.0 Å, B₄ at 2.6 Å", "NdGa₂ ends, before relaxing and in one cell of its face, in Nd, Ga₂ at 2.1 Å", "the potential has no spin, and was given La in place of Nd"], "other_endings": ["in the same DFT with BP ending in P₃, B₄ at 0.7 Å, P₄ at 2.6 Å, which ranks 0.15 J/m² behind: electron barrier 0.93 eV, hole barrier 1.02 eV, dipole −1.82 eV and work of separation 2.85 J/m², with a bare ionisation energy of 6.44 eV for BP and Nd–P nearest across (its joined cell's furthest atom, of B, moved 0.80 Å; less sure, for states deep in a bare slab's gap)", "in the same DFT with NdGa₂ ending in Ga₂, Nd at 2.1 Å, which ranks 1.03 J/m² behind: electron barrier 1.35 eV, hole barrier 0.59 eV, dipole −0.68 eV and work of separation 1.72 J/m², with a bare work function of 4.45 eV for NdGa₂ and Ga–B nearest across (its joined cell's furthest atom, of Ga, moved 0.66 Å; less sure, for a field in a slab, states deep in a bare slab's gap and a rearranged bare slab)"], "bonding": "shortest distance across 2.19 Å (Ga–B, the film's atom first); contacts within 1.17 times their covalent radii and 0.7 Å of both atoms' shortest: Ga–B 1.9 per nm² at 2.19–2.23 Å, Nd–B 11.3 per nm² at 2.52–3.24 Å, Nd–P 12.2 per nm² at 2.83–3.29 Å", "structure": {"cell_A": [[0.0, 11.089, 0.0], [-9.603, -5.544, 0.0], [0.0, 0.0, 48.0]], "symbols": "B B B P P P P B B B B P P P P B B B B P P P P B B B B P P P P B B B B P P P P B B B B P P P P B B B B P P P P B B B B P P P P B B B B P P P P B B B B P P P P B B B B P P P P B B B B P P P P B B B B P P P P B B B B P P P P B B B B P P P P B B B B P P P P B B B B P P P P B B B B P P P P B B B B P P P P B B B B P P P P B B B B P P P P B B B B P P P P B B B B P P P P B B B B P P P P B B B B P P P P B B B B P P P P B B B B P P P P B Ga Ga Nd Ga Ga Nd Ga Ga Nd Ga Ga Nd Ga Ga Nd Ga Ga Nd Ga Ga Nd Ga Ga Nd Ga Ga Nd Ga Ga Nd Ga Ga Nd Ga Ga Nd Ga Ga Nd Ga Ga Nd Ga Ga Nd Ga Ga Nd Ga Ga Nd Ga Ga Nd Ga Ga Nd Ga Ga Nd Ga Ga Nd", "substrate_atoms": 216, "positions_from_the_learned_potential_A": [[-7.96, 2.75, 6.72], [-6.4, 0.06, 6.72], [-4.85, 2.75, 6.72], [-4.74, 0.9, 6.9], [-6.4, 3.78, 6.9], [-1.67, 0.89, 6.9], [-3.2, 3.7, 6.95], [-6.4, 3.71, 8.94], [-4.79, 0.92, 8.94], [-3.2, 3.7, 8.99], [-1.6, 0.92, 8.94], [-3.2, 1.84, 9.6], [-4.8, 4.63, 9.6], [-6.4, 1.85, 9.58], [-7.99, 4.62, 9.6], [-4.8, 4.62, 11.56], [-3.2, 1.85, 11.56], [-8.0, 4.62, 11.56], [-6.4, 1.85, 11.56], [-8.0, 2.77, 12.21], [-6.4, 0.0, 12.21], [-4.8, 2.77, 12.21], [-3.2, 0.0, 12.21], [-6.4, -0.0, 14.17], [-1.6, 2.77, 14.17], [-3.2, 0.0, 14.17], [-4.8, 2.77, 14.17], [-6.4, 3.7, 14.82], [-4.8, 0.92, 14.82], [-3.2, 3.7, 14.82], [-1.6, 0.92, 14.82], [-4.8, 0.92, 16.78], [-6.4, 3.7, 16.78], [-1.6, 0.92, 16.78], [-3.2, 3.7, 16.78], [-4.8, 4.62, 17.44], [-3.2, 1.85, 17.44], [-8.0, 4.62, 17.44], [-6.4, 1.85, 17.44], [-3.2, 1.85, 19.4], [-4.8, 4.62, 19.4], [-6.4, 1.85, 19.4], [-8.0, 4.62, 19.4], [-6.4, -0.0, 20.05], [-1.6, 2.77, 20.05], [-3.2, 0.0, 20.05], [-4.8, 2.77, 20.05], [-8.0, 2.77, 22.01], [-6.4, -0.0, 22.01], [-4.8, 2.77, 22.01], [-3.2, 0.0, 22.01], [-4.8, 0.92, 22.67], [-6.4, 3.7, 22.67], [-1.6, 0.92, 22.67], [-3.2, 3.7, 22.67], [-6.4, 3.7, 24.64], [-4.8, 0.92, 24.65], [-3.22, 3.69, 24.65], [-1.61, 0.94, 24.66], [-3.22, 1.85, 25.36], [-4.81, 4.62, 25.33], [-6.39, 1.86, 25.3], [-8.01, 4.64, 25.27], [-4.81, 4.63, 27.32], [-3.21, 1.84, 27.37], [-8.06, 4.65, 27.24], [-6.4, 1.84, 27.28], [-8.09, 2.77, 27.74], [-6.42, 0.02, 27.95], [-4.84, 2.81, 28.12], [-3.21, -0.1, 27.99], [-4.93, 3.06, 30.02], [-1.55, 2.75, 6.72], [-9.6, -5.48, 6.72], [-8.05, -2.79, 6.72], [-7.94, 6.44, 6.9], [-0.0, 3.78, 6.9], [-4.87, 6.44, 6.9], [-6.4, -1.84, 6.95], [-9.6, -1.84, 8.94], [-7.99, 6.47, 8.94], [-6.4, -1.85, 8.99], [-4.81, 6.47, 8.94], [-6.4, 7.39, 9.6], [-8.01, -0.92, 9.6], [-9.6, -3.69, 9.58], [-1.59, 4.62, 9.6], [-8.0, -0.92, 11.56], [-6.4, -3.7, 11.56], [-1.6, 4.62, 11.56], [-9.6, -3.7, 11.56], [-1.6, 2.77, 12.21], [-0.0, 0.0, 12.21], [-8.0, -2.77, 12.21], [-6.4, 5.54, 12.21], [0.0, 0.0, 14.17], [-4.8, -2.77, 14.17], [-6.4, 5.54, 14.17], [-8.0, -2.77, 14.17], [-9.6, -1.85, 14.82], [-8.0, 6.47, 14.82], [-6.4, -1.85, 14.82], [-4.8, 6.47, 14.82], [-8.0, -4.62, 16.78], [-0.0, 3.7, 16.78], [-4.8, 6.47, 16.78], [-6.4, -1.85, 16.78], [-8.0, -0.92, 17.44], [-6.4, 7.39, 17.44], [-1.6, 4.62, 17.44], [-9.6, -3.7, 17.44], [-6.4, 7.39, 19.4], [-8.0, -0.92, 19.4], [-0.0, 1.85, 19.4], [-1.6, 4.62, 19.4], [0.0, 0.0, 20.05], [-4.8, -2.77, 20.05], [-6.4, 5.54, 20.05], [-8.0, -2.77, 20.05], [-1.6, 2.77, 22.01], [-0.0, 0.0, 22.01], [-8.0, -2.77, 22.01], [-6.4, 5.54, 22.01], [-8.0, -4.62, 22.67], [-0.0, 3.7, 22.67], [-4.8, 6.47, 22.67], [-6.4, -1.85, 22.67], [-9.6, -1.86, 24.62], [-8.01, -4.61, 24.63], [-6.4, -1.86, 24.62], [-4.82, 6.46, 24.64], [-6.42, -3.69, 25.31], [-7.99, -0.94, 25.26], [-9.59, -3.69, 25.31], [-1.6, 4.6, 25.25], [-7.96, -0.9, 27.22], [-6.42, -3.7, 27.3], [-1.6, 4.62, 27.2], [-0.0, 1.86, 27.3], [-1.56, 2.81, 27.98], [-0.07, -0.02, 27.91], [-8.0, -2.71, 28.06], [-6.46, 5.55, 27.98], [-8.08, -2.32, 29.95], [-4.76, 8.3, 6.72], [-3.2, 5.6, 6.72], [-1.65, 8.3, 6.72], [-1.53, 6.44, 6.9], [-3.2, -1.77, 6.9], [-8.07, 0.89, 6.9], [-0.0, 9.25, 6.95], [-3.2, -1.84, 8.94], [-1.59, 6.47, 8.94], [-9.6, 3.7, 8.99], [-8.01, 0.92, 8.94], [-9.6, 1.84, 9.6], [-1.6, -0.92, 9.6], [-3.2, 7.39, 9.58], [-4.79, -0.92, 9.6], [-1.6, 10.16, 11.56], [-0.0, 7.39, 11.56], [-4.8, -0.92, 11.56], [-3.2, 7.39, 11.56], [-4.8, 8.32, 12.21], [-3.2, 5.54, 12.21], [-1.6, 8.32, 12.21], [-0.0, 5.54, 12.21], [-3.2, 5.54, 14.17], [-8.0, 2.77, 14.17], [-0.0, 5.54, 14.17], [-1.6, 8.32, 14.17], [-3.2, 9.24, 14.82], [-1.6, 6.47, 14.82], [-9.6, 3.7, 14.82], [-8.0, 0.92, 14.82], [-1.6, 6.47, 16.78], [-3.2, -1.85, 16.78], [-8.0, 0.92, 16.78], [-0.0, 9.24, 16.78], [-1.6, 10.16, 17.44], [-9.6, 1.85, 17.44], [-4.8, -0.92, 17.44], [-3.2, 7.39, 17.44], [-9.6, 1.85, 19.4], [-1.6, 10.16, 19.4], [-3.2, 7.39, 19.4], [-4.8, -0.92, 19.4], [-3.2, 5.54, 20.05], [-8.0, 2.77, 20.05], [-0.0, 5.54, 20.05], [-1.6, 8.32, 20.05], [-4.8, 8.32, 22.01], [-3.2, 5.54, 22.01], [-1.6, 8.32, 22.01], [-0.0, 5.54, 22.01], [-1.6, 6.47, 22.67], [-3.2, -1.85, 22.67], [-8.0, 0.92, 22.67], [0.0, 9.24, 22.67], [-3.21, -1.85, 24.62], [-1.62, 6.45, 24.58], [-0.01, 9.27, 24.59], [-7.98, 0.91, 24.6], [-0.0, 7.39, 25.09], [-1.62, -0.92, 25.26], [-3.21, 7.38, 25.24], [-4.81, -0.94, 25.3], [-1.61, 10.15, 27.21], [-9.6, 1.86, 26.94], [-4.82, -0.96, 27.28], [-3.19, 7.33, 27.18], [-4.76, 8.24, 27.94], [-3.14, 5.54, 27.9], [-1.56, 8.25, 27.7], [-9.57, 0.07, 27.68], [-0.03, 7.34, 28.75], [-8.09, -2.38, 41.28], [-0.78, 2.37, 41.28], [-0.31, 4.76, 39.28], [-8.09, -2.37, 37.04], [-0.78, 2.39, 37.04], [-0.31, 4.75, 34.82], [-8.1, -2.37, 32.11], [-0.77, 2.39, 32.68], [-0.58, 4.81, 30.34], [-1.23, -0.0, 41.28], [-3.52, -0.79, 41.28], [-3.06, 1.59, 39.28], [-1.23, 0.01, 37.04], [-3.52, -0.78, 37.04], [-3.07, 1.61, 34.81], [-1.18, 0.01, 32.64], [-3.5, -0.76, 32.64], [-2.89, 1.6, 30.36], [-6.72, 4.75, 41.28], [-9.01, 3.96, 41.28], [-8.54, -4.75, 39.28], [-6.72, 4.76, 37.04], [-9.01, 3.97, 37.04], [-8.54, -4.73, 34.81], [-6.72, 4.75, 32.73], [-8.98, 3.93, 32.48], [-8.42, 6.22, 30.38], [-3.98, 7.92, 41.28], [-6.26, 7.13, 41.28], [-5.8, -1.58, 39.28], [-3.98, 7.93, 37.04], [-6.26, 7.14, 37.04], [-5.82, -1.6, 34.82], [-3.98, 7.95, 32.6], [-6.26, 7.15, 32.7], [-5.64, -1.46, 30.36], [-9.46, 1.58, 41.28], [-2.15, 6.33, 41.28], [-1.69, 8.72, 39.28], [-9.47, 1.59, 37.04], [-2.15, 6.35, 37.04], [-1.69, 8.73, 34.86], [-9.5, 1.58, 32.78], [-2.18, 6.36, 32.5], [-1.67, 8.84, 30.51], [-5.35, 0.79, 41.28], [-7.64, -0.0, 41.28], [-7.17, 2.38, 39.28], [-5.35, 0.8, 37.04], [-7.64, 0.01, 37.04], [-7.16, 2.4, 34.82], [-5.35, 0.77, 32.77], [-7.66, -0.02, 32.72], [-7.27, 2.08, 30.41], [-2.6, 3.96, 41.28], [-4.89, 3.17, 41.28], [-4.43, 5.55, 39.28], [-2.61, 3.97, 37.04], [-4.89, 3.18, 37.04], [-4.42, 5.54, 34.81], [-2.62, 3.98, 32.72], [-4.9, 3.13, 32.19], [-4.61, 5.64, 30.35]], "relaxed_positions_A": [[-7.96, 2.75, 6.72], [-6.4, 0.06, 6.72], [-4.85, 2.75, 6.72], [-4.74, 0.9, 6.9], [-6.4, 3.78, 6.9], [-1.67, 0.89, 6.9], [-3.2, 3.7, 6.95], [-6.4, 3.71, 8.94], [-4.79, 0.92, 8.94], [-3.2, 3.7, 8.99], [-1.6, 0.92, 8.94], [-3.2, 1.84, 9.6], [-4.8, 4.63, 9.6], [-6.4, 1.85, 9.58], [-7.99, 4.62, 9.6], [-4.8, 4.62, 11.56], [-3.2, 1.85, 11.56], [-8.0, 4.62, 11.56], [-6.4, 1.85, 11.56], [-8.0, 2.77, 12.21], [-6.4, 0.0, 12.21], [-4.8, 2.77, 12.21], [-3.2, 0.0, 12.21], [-6.4, 0.0, 14.17], [-1.6, 2.77, 14.17], [-3.2, 0.0, 14.17], [-4.8, 2.77, 14.17], [-6.4, 3.7, 14.82], [-4.8, 0.92, 14.82], [-3.2, 3.7, 14.82], [-1.6, 0.92, 14.82], [-4.8, 0.92, 16.78], [-6.4, 3.7, 16.78], [-1.6, 0.92, 16.78], [-3.2, 3.7, 16.78], [-4.8, 4.62, 17.44], [-3.2, 1.85, 17.44], [-8.0, 4.62, 17.44], [-6.4, 1.85, 17.44], [-3.2, 1.85, 19.4], [-4.8, 4.62, 19.4], [-6.4, 1.85, 19.4], [-8.0, 4.62, 19.4], [-6.4, 0.0, 20.05], [-1.6, 2.77, 20.05], [-3.2, 0.0, 20.05], [-4.8, 2.77, 20.05], [-8.0, 2.77, 22.01], [-6.4, 0.0, 22.01], [-4.8, 2.77, 22.01], [-3.2, 0.0, 22.01], [-4.8, 0.92, 22.67], [-6.4, 3.7, 22.67], [-1.6, 0.92, 22.67], [-3.2, 3.7, 22.67], [-6.4, 3.7, 24.64], [-4.79, 0.92, 24.65], [-3.21, 3.69, 24.65], [-1.6, 0.94, 24.66], [-3.21, 1.85, 25.36], [-4.81, 4.63, 25.33], [-6.38, 1.86, 25.3], [-8.0, 4.63, 25.28], [-4.81, 4.64, 27.32], [-3.2, 1.84, 27.37], [-8.05, 4.65, 27.25], [-6.4, 1.84, 27.28], [-8.06, 2.78, 27.79], [-6.41, 0.03, 27.97], [-4.84, 2.81, 28.08], [-3.2, -0.09, 28.0], [-4.93, 3.07, 30.01], [-1.55, 2.75, 6.72], [-9.6, -5.48, 6.72], [-8.05, -2.79, 6.72], [-7.94, 6.44, 6.9], [-0.0, 3.78, 6.9], [-4.87, 6.44, 6.9], [-6.4, -1.84, 6.95], [-9.6, -1.84, 8.94], [-7.99, 6.47, 8.94], [-6.4, -1.85, 8.99], [-4.81, 6.47, 8.94], [-6.4, 7.39, 9.6], [-8.01, -0.92, 9.6], [-9.6, -3.69, 9.58], [-1.59, 4.62, 9.6], [-8.0, -0.92, 11.56], [-6.4, -3.7, 11.56], [-1.6, 4.62, 11.56], [-9.6, -3.7, 11.56], [-1.6, 2.77, 12.21], [0.0, 0.0, 12.21], [-8.0, -2.77, 12.21], [-6.4, 5.54, 12.21], [0.0, 0.0, 14.17], [-4.8, -2.77, 14.17], [-6.4, 5.54, 14.17], [-8.0, -2.77, 14.17], [-9.6, -1.85, 14.82], [-8.0, 6.47, 14.82], [-6.4, -1.85, 14.82], [-4.8, 6.47, 14.82], [-8.0, -4.62, 16.78], [0.0, 3.7, 16.78], [-4.8, 6.47, 16.78], [-6.4, -1.85, 16.78], [-8.0, -0.92, 17.44], [-6.4, 7.39, 17.44], [-1.6, 4.62, 17.44], [-9.6, -3.7, 17.44], [-6.4, 7.39, 19.4], [-8.0, -0.92, 19.4], [0.0, 1.85, 19.4], [-1.6, 4.62, 19.4], [0.0, 0.0, 20.05], [-4.8, -2.77, 20.05], [-6.4, 5.54, 20.05], [-8.0, -2.77, 20.05], [-1.6, 2.77, 22.01], [0.0, 0.0, 22.01], [-8.0, -2.77, 22.01], [-6.4, 5.54, 22.01], [-8.0, -4.62, 22.67], [0.0, 3.7, 22.67], [-4.8, 6.47, 22.67], [-6.4, -1.85, 22.67], [-9.6, -1.85, 24.63], [-8.0, -4.61, 24.63], [-6.39, -1.85, 24.62], [-4.81, 6.47, 24.64], [-6.42, -3.69, 25.3], [-7.99, -0.93, 25.26], [-9.59, -3.69, 25.32], [-1.6, 4.61, 25.27], [-7.95, -0.9, 27.22], [-6.41, -3.69, 27.28], [-1.6, 4.61, 27.22], [0.01, 1.86, 27.3], [-1.55, 2.8, 28.01], [-0.06, -0.02, 27.94], [-8.0, -2.71, 28.03], [-6.45, 5.57, 28.0], [-8.08, -2.35, 29.96], [-4.76, 8.3, 6.72], [-3.2, 5.6, 6.72], [-1.65, 8.3, 6.72], [-1.53, 6.44, 6.9], [-3.2, -1.77, 6.9], [-8.07, 0.89, 6.9], [-0.0, 9.25, 6.95], [-3.2, -1.84, 8.94], [-1.59, 6.47, 8.94], [-9.6, 3.7, 8.99], [-8.01, 0.92, 8.94], [-9.6, 1.84, 9.6], [-1.6, -0.92, 9.6], [-3.2, 7.39, 9.58], [-4.79, -0.92, 9.6], [-1.6, 10.16, 11.56], [0.0, 7.39, 11.56], [-4.8, -0.92, 11.56], [-3.2, 7.39, 11.56], [-4.8, 8.32, 12.21], [-3.2, 5.54, 12.21], [-1.6, 8.32, 12.21], [0.0, 5.54, 12.21], [-3.2, 5.54, 14.17], [-8.0, 2.77, 14.17], [0.0, 5.54, 14.17], [-1.6, 8.32, 14.17], [-3.2, 9.24, 14.82], [-1.6, 6.47, 14.82], [-9.6, 3.7, 14.82], [-8.0, 0.92, 14.82], [-1.6, 6.47, 16.78], [-3.2, -1.85, 16.78], [-8.0, 0.92, 16.78], [0.0, 9.24, 16.78], [-1.6, 10.16, 17.44], [-9.6, 1.85, 17.44], [-4.8, -0.92, 17.44], [-3.2, 7.39, 17.44], [-9.6, 1.85, 19.4], [-1.6, 10.16, 19.4], [-3.2, 7.39, 19.4], [-4.8, -0.92, 19.4], [-3.2, 5.54, 20.05], [-8.0, 2.77, 20.05], [0.0, 5.54, 20.05], [-1.6, 8.32, 20.05], [-4.8, 8.32, 22.01], [-3.2, 5.54, 22.01], [-1.6, 8.32, 22.01], [0.0, 5.54, 22.01], [-1.6, 6.47, 22.67], [-3.2, -1.85, 22.67], [-8.0, 0.92, 22.67], [0.0, 9.24, 22.67], [-3.21, -1.85, 24.63], [-1.62, 6.45, 24.6], [0.0, 9.26, 24.6], [-7.98, 0.92, 24.61], [0.0, 7.4, 25.13], [-1.61, -0.92, 25.27], [-3.21, 7.39, 25.26], [-4.81, -0.93, 25.31], [-1.6, 10.16, 27.22], [-9.6, 1.85, 26.99], [-4.81, -0.95, 27.29], [-3.19, 7.35, 27.21], [-4.77, 8.25, 27.96], [-3.13, 5.55, 27.94], [-1.57, 8.27, 27.76], [-9.57, 0.03, 27.72], [-0.01, 7.34, 28.81], [-8.09, -2.38, 41.13], [-0.78, 2.37, 41.13], [-0.31, 4.75, 39.13], [-8.09, -2.37, 36.89], [-0.78, 2.38, 36.89], [-0.33, 4.75, 34.75], [-8.09, -2.37, 32.15], [-0.76, 2.4, 32.71], [-0.53, 4.83, 30.39], [-1.23, -0.01, 41.13], [-3.52, -0.8, 41.13], [-3.06, 1.59, 39.13], [-1.24, 0.0, 36.89], [-3.52, -0.79, 36.89], [-3.05, 1.59, 34.75], [-1.2, 0.04, 32.55], [-3.5, -0.77, 32.64], [-2.91, 1.61, 30.36], [-6.72, 4.75, 41.13], [-9.01, 3.95, 41.13], [-8.55, -4.75, 39.13], [-6.72, 4.76, 36.89], [-9.01, 3.96, 36.89], [-8.56, -4.76, 34.73], [-6.71, 4.74, 32.77], [-8.98, 3.94, 32.47], [-8.45, 6.21, 30.43], [-3.98, 7.91, 41.13], [-6.26, 7.12, 41.13], [-5.8, -1.58, 39.13], [-3.98, 7.92, 36.89], [-6.27, 7.13, 36.89], [-5.81, -1.6, 34.74], [-3.99, 7.95, 32.52], [-6.27, 7.14, 32.71], [-5.65, -1.45, 30.37], [-9.46, 1.58, 41.13], [-2.15, 6.33, 41.13], [-1.69, 8.71, 39.13], [-9.47, 1.59, 36.89], [-2.15, 6.34, 36.89], [-1.7, 8.73, 34.78], [-9.5, 1.58, 32.77], [-2.18, 6.35, 32.54], [-1.65, 8.8, 30.55], [-5.35, 0.78, 41.13], [-7.64, -0.01, 41.13], [-7.17, 2.38, 39.13], [-5.35, 0.8, 36.89], [-7.64, 0.0, 36.89], [-7.18, 2.38, 34.75], [-5.35, 0.78, 32.73], [-7.66, -0.02, 32.69], [-7.29, 2.14, 30.46], [-2.61, 3.95, 41.13], [-4.89, 3.16, 41.13], [-4.43, 5.55, 39.13], [-2.61, 3.96, 36.89], [-4.89, 3.17, 36.89], [-4.41, 5.55, 34.73], [-2.62, 3.97, 32.65], [-4.91, 3.14, 32.24], [-4.6, 5.6, 30.38]], "largest_force_eV_per_A": 0.065}, "notes_on_the_results": {"warnings": ["The slab of BP carries a field, by which its levels are put 0.29 eV higher at the interface than in its middle. The values are less sure for that.", "Alone, the slab of BP has states deep in its gap, as a face that isn't fully reconstructed does. Its bare levels, the dipole and the work may therefore be far from a real surface's, and so may the line-up where the crystals hardly bond.", "The joined cell has rearranged, moving an atom of B in BP by 2.1 Å, and another search could end elsewhere.", "Alone, the slab of BP has rearranged, moving an atom of B by 2.2 Å. Its bare levels are that slab's, and the work is measured against it.", "The pairs of endings don't all have the same shares of the elements at their interfaces. Between those that differ, the true order depends on the elements' chemical potentials, which the ranking leaves out.", "The comparison with measurements ranked the pairs of endings by their works of separation less the learned potential's costs of cutting their faces, and wasn't repeated with this ranking."]}, "run_times": ["structure search with the learned potential PET-MAD and D3 (279 atoms): 1,019 s on 16 vCPUs (AMD EPYC).", "r²SCAN+rVV10 potentials and edges of a bulk crystal in our DFT code (2 atoms): 6 s on 16 vCPUs (Intel Xeon).", "HSE06 band edges of a bulk crystal in our DFT code (2 atoms): 7 s on 16 vCPUs (Intel Xeon).", "r²SCAN+rVV10 relaxation of a slab in our DFT code, 4 runs (216 to 279 atoms): 270 to 2,940 s each on 16 vCPUs (AMD EPYC).", "r²SCAN+rVV10 single point of a slab in our DFT code, 2 runs (279 atoms): 246 to 247 s each on 60 vCPUs (AMD EPYC).", "r²SCAN+rVV10 single point of a slab in our DFT code, 2 runs (216 atoms): 248 to 418 s each on 16 vCPUs (Intel Xeon).", "r²SCAN+rVV10 relaxation of a slab in our DFT code, 3 runs (63 to 279 atoms): 367 to 4,989 s each on 16 vCPUs (AMD EPYC, Intel Xeon).", "r²SCAN+rVV10 single point of a slab in our DFT code, 2 runs (63 atoms): 470 to 500 s each on 16 vCPUs (AMD EPYC).", "r²SCAN+rVV10 single point of a slab in our DFT code (279 atoms): 3,183 s on 60 vCPUs (Intel Xeon).", "r²SCAN+rVV10 single points of two or three slabs that differ in their far faces, for the ranking, in our DFT code (72 to 80 atoms): 77 s on 16 vCPUs (Intel Xeon).", "HSE06 band edges of BP, at listed points and over the zone, in our DFT code (2 atoms): 7 s on 16 vCPUs (AMD EPYC)."]}